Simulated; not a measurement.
{"formula": "GdAcV2O8", "space_group": "I-4m2", "property": "effective masses", "method": {"name": "r²SCAN without spin–orbit coupling or phonons, as the bare bands' conductivity masses, averaged over each edge's carriers at 300 K", "program": "The DFT code and BoltzTraP2 26.3.1", "known_error": "We have no test on magnets, whose masses depend strongly on the functional."}, "notes": ["A carrier's mass is the harmonic mean over directions.", "The distance to the next band is the least at one k-point, among the states within 0.1 eV of the edge.", "A density-of-states mass is that of one band with both spins which would hold as many carriers.", "Spin–orbit coupling on its heavy atoms can change the masses markedly.", "The moments are held in their order, which a real crystal may have lost at 300 K. Another order, even of nearly the same energy, can halve or double a heavy mass.", "Coordinates of k are in the reciprocal axes of the conventional cell.", "The remaining notes are on the crystal's structure and ground state.", "In a wide-gap oxide of Ti, V, Nb, Ta, Mo or W, the gap in r²SCAN is typically 0 to 15% below the measured edge of absorption, by our tests.", "r²SCAN can choose the wrong magnetic order, or give one to a crystal that really has none."], "caution": "The crystal's structure or ground state is in some doubt; see the notes after the results.", "values": {"electron_mass_mₑ": 1.2, "electron_masses_by_direction_mₑ": {"in the ab plane": 1.4, "along c": 1.1}, "electron_density_of_states_mass_mₑ": 0.8, "effective_density_of_conduction_states_at_300_K_per_cm3": 1.8e+19, "conduction_bottom_at": "Γ", "distance_to_the_next_conduction_band_of_its_spin_eV": 0.58, "distance_to_the_conduction_bottom_of_the_other_spin_eV": 0.07, "hole_mass_mₑ": 1.9, "hole_masses_by_direction_mₑ": {"in the ab plane": 1.6, "along c": 2.8}, "hole_density_of_states_mass_mₑ": 6.6, "effective_density_of_valence_states_at_300_K_per_cm3": 4.2e+20, "valence_top_at": "zone-boundary point k = (0.5, 0, 0.5)", "distance_to_the_next_valence_band_of_its_spin_eV": 0.0, "distance_to_the_valence_top_of_the_other_spin_eV": 0.02}, "structure": {"cell": {"a": 7.44, "c": 6.522}, "sites": [["Gd", "2a", 0, 0, 0], ["Ac", "2c", 0, 0.5, 0.25], ["V", "2b", 0, 0, 0.5], ["V", "2d", 0, 0.5, 0.75], ["O", "8i", 0.172, 0, 0.6736], ["O", "8i", 0.3167, 0, 0.0902]], "relaxed_in": "r²SCAN", "starting_structure": "a guess, made by putting other elements into another crystal's structure, and relaxing or resizing it with learned potentials"}, "ground_state": {"method": "r²SCAN", "program": "dft", "energy_above_hull_meV_per_atom": 29, "magnetic_order": "ferromagnetic", "kind_of_order_is_decided_in_this_method": false}, "notes_on_the_results": {"notes": ["The remaining notes are on the crystal's structure and ground state.", "The magnetic order is undecided, since the lowest states are too close to rank with confidence."]}, "run_times": {"this_property": ["r²SCAN single point with band energies, 6 runs (12 atoms, 256 k-points, spin-polarised): from 22 s (bands at 40 k-points) to 2.1 min (bands at 253 k-points) on 16 vCPUs, summing to 6.2 min.", "BoltzTraP2, band interpolation and Boltzmann transport (12 atoms, 9 bands, 557 irreducible k-points): 22 s on 4 vCPUs (AMD EPYC).", "Together these used 1.7 vCPU-hours."]}}